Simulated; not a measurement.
{"formula": "CsAgAu2Se2", "space_group": "C2/m", "property": "effective masses", "method": {"name": "r²SCAN+rVV10 without spin–orbit coupling or phonons, as the bare bands' conductivity masses, averaged over each edge's carriers at 300 K", "program": "The DFT code and BoltzTraP2 26.3.1", "known_error": "In our tests against HSE06 with spin–orbit coupling, r²SCAN's mean masses were 8% off for the electrons of 12 semiconductors and 13% off for the holes of nine, which were mostly too light."}, "notes": ["A carrier's mass is the harmonic mean over directions.", "The distance to the next band is the least at one k-point, among the states within 0.1 eV of the edge.", "Spin–orbit coupling on its heavy atoms can change the masses markedly.", "Coordinates of k are in the reciprocal axes of the conventional cell.", "The remaining notes are on the crystal's structure and ground state.", "r²SCAN+rVV10 puts Cu's and Ag's filled d levels too high, so such a compound's gap is typically 0.6 to 1.1 eV too narrow, and can close.", "With spin–orbit coupling a gap in r²SCAN+rVV10 is usually too narrow, so it needn't be nearer the real one than the gap without."], "values": {"electron_mass_mₑ": 0.39, "electron_masses_by_direction_mₑ": {"along b": 0.28, "at 15° from the normal to the ab plane": 0.39, "at 15° from a": 0.7}, "electron_density_of_states_mass_mₑ": 0.5, "effective_density_of_conduction_states_at_300_K_per_cm3": 8.7e+18, "conduction_bottom_at": "zone-boundary point k = (1, 0, 0)", "distance_to_the_next_conduction_band_eV": 0.35, "hole_mass_mₑ": 0.49, "hole_masses_by_direction_mₑ": {"at 6° from the normal to the bc plane": 0.38, "along b": 0.43, "at 6° from c": 0.79}, "hole_density_of_states_mass_mₑ": 0.48, "effective_density_of_valence_states_at_300_K_per_cm3": 8.4e+18, "valence_top_at": "zone-boundary point k = (0, 0, 0.5)", "distance_to_the_next_valence_band_eV": 0.54}, "structure": {"cell": {"a": 10.28, "b": 6.399, "c": 5.425, "beta": 93.93}, "sites": [["Cs", "2a", 0, 0, 0], ["Ag", "2d", 0, 0.5, 0.5], ["Au", "4f", 0.25, 0.25, 0.5], ["Se", "4i", 0.3309, 0, 0.8157]], "relaxed_in": "r²SCAN+rVV10", "starting_structure": "a guess, made by putting other elements into another crystal's structure, and relaxing or resizing it with learned potentials"}, "ground_state": {"method": "r²SCAN+rVV10", "program": "dft", "energy_above_hull_meV_per_atom": 10, "magnetic_order": "none"}, "run_times": {"this_property": ["r²SCAN+rVV10 single point with band energies (6 atoms, 50 k-points, bands at 86 k-points): 24 s on 4 vCPUs (Intel Xeon).", "r²SCAN+rVV10 single point with band energies, 4 runs (6 atoms, 50 k-points): from 9 s (bands at 320 k-points) to 21 s (bands at 260 k-points) on 16 vCPUs (Intel Xeon), summing to 57 s.", "BoltzTraP2, band interpolation and Boltzmann transport (6 atoms, 3 bands, 604 irreducible k-points): 5 s on 4 vCPUs (Intel Xeon).", "Together these used 17 vCPU-minutes."]}}